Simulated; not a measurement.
{"formula": "Sr3Pd4Al7", "space_group": "C2/m", "property": "orbital make-up of the electronic states", "method": {"name": "r²SCAN, with Löwdin's projections of the states", "program": "our DFT code", "known_error": "In our tests on 61 crystals, our DFT code and VASP agreed within 0.05 eV on a centre and 1 point on a share nine times in ten, but another choice of orbitals often changes a share by 10 to 60% of itself, and typically moves a centre by 0.1 eV, or by 0.3 for an early metal's d and 0.7 for a metal's p."}, "notes": ["Our DFT code projects the states on free atoms' orbitals, made orthogonal by Löwdin's method, and our own script averages over energy, so counts and shares are approximate.", "A shell's centre is the mean energy of the middle 80% of its filled states, over all its element's atoms, and its marks are the means around their 10% and 90% points. Its count includes its share of the bonds, so a formally empty shell has one too.", "Energies are from the Fermi level, and states are counted down to −12 eV, or −17 for Al 3p. A shell may have gaps between its marks, so its centre is a mean and needn't be a level. Weight in a distant band can pull a mark far out, and the centre too.", "Densities of states are of both spins, and are converged to about 5%, except beside narrow peaks and in dips. Those at the Fermi level are averaged over about 0.1 eV, so beside a steep edge they take in its tail.", "The rest of the states lies in shells that aren't named, such as most elements' outer s, or in no orbital, as between the atoms. Most metals' empty p shells aren't projected on, so their neighbours' counts and shares take in part of that weight.", "The empty d shell of Sr is projected on for the shares, and not for the counts.", "The d shell of Sr is wide enough to take in part of the neighbours' states, so its weight at the Fermi level can be too high."], "caution": "The crystal's structure or ground state is in some doubt; see the notes after the results.", "values": {"filled_shells": {"Pd 4d": {"electrons_per_atom": 9.4, "centre_eV": -3.57, "lower_mark_eV": -4.9, "upper_mark_eV": -2.2}, "Al 3p": {"electrons_per_atom": 2.4, "centre_eV": -2.84, "lower_mark_eV": -6.5, "upper_mark_eV": -0.4}}, "states_at_the_fermi_level_per_eV_per_atom": 0.41, "mean_states_per_eV_per_atom_in_ranges_from_the_fermi_level": {"−1.5 to 0 eV": 0.46, "−0.3 to 0 eV": 0.45, "0 to 0.3 eV": 0.39, "0 to 1.5 eV": 0.36}, "shares_at_the_fermi_level_percent": {"Al 3p": 49, "Sr 4d": 25, "Pd 4d": 12, "the rest": 14}, "states_at_the_fermi_level_per_eV_per_atom_of_its_element": {"Sr 4d": 0.48, "Pd 4d": 0.18, "Al 3p": 0.4}}, "structure": {"cell": {"a": 16.463, "b": 4.346, "c": 10.522, "beta": 127.95}, "sites": [["Sr", "2a", 0, 0, 0], ["Sr", "4i", 0.2921, 0, 0.301], ["Pd", "4i", 0.1097, 0, 0.8224], ["Pd", "4i", 0.3188, 0, 0.62], ["Al", "2c", 0, 0, 0.5], ["Al", "4i", 0.1171, 0, 0.3989], ["Al", "4i", 0.3091, 0, 1.0036], ["Al", "4i", 0.504, 0, 0.7074]], "relaxed_in": "r²SCAN", "starting_structure": "a guess, made by putting other elements into a known structure and scaling its cell"}, "ground_state": {"method": "r²SCAN", "program": "our DFT code", "energy_above_hull_meV_per_atom": 78, "magnetic_order": "none"}, "notes_on_the_results": {"notes": ["Within 1.5 eV of the Fermi level the density of states, per eV and atom and averaged over about 0.1 eV, is highest (0.51) at −0.45 eV. Within 1.5 eV of the Fermi level it is lowest (0.29) at +1.45 eV.", "The remaining notes are on the crystal's structure and ground state.", "The crystal's relaxation moved far from the starting structure."]}, "run_times": {"this_property": ["Our DFT code, r²SCAN single point with density of states, 2 runs (14 atoms, 9×9×9 k-mesh, 16×16×16 k-mesh for the density of states): 1.9 to 2.7 min each on 16 vCPUs (AMD EPYC).", "Of these, the runs added for the analysis of the shells (methods run: r²SCAN) used 43 vCPU-minutes.", "Of these, the runs added for the analysis of the Fermi level (methods run: r²SCAN) used 30 vCPU-minutes.", "A calculation may also rest on runs that weren't added for it."]}}